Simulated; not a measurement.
{"formula": "Zr4PtGa", "space_group": "P4/mcc", "property": "magnetic ground state among collinear orders", "method": {"name": "r²SCAN", "program": "dft", "known_error": "On metals with no moment on V to Ni or in an f shell in our tests, it told rightly whether a magnet has a net moment or is an antiferromagnet in 4 of 7, gave moments to 7 of 18 that have no magnetic order, and made weak magnets' moments several times too large. Its competing phases and elements may have used any of our builds. Put on one zero, their energies agreed within 0.13 meV per atom in nine of ten, but about one magnetic run in fifty ended in another state."}, "notes": ["The moments are spins alone, and a site's is that within a sphere whose radius is about 0.4 of its atom's shortest bond."], "caution": "Some of these results are doubtful; see the notes after them.", "structure": {"cell": {"a": 6.704, "c": 5.448}, "sites": [["Zr", "8m", 0.1567, 0.3409, 0], ["Pt", "2a", 0, 0, 0.25], ["Ga", "2c", 0.5, 0.5, 0.25]], "relaxed_in": "r²SCAN", "starting_structure": "a guess, made by putting other elements into a known structure and scaling its cell"}, "values": {"magnetic_order": "antiferromagnetic", "kind_of_order_is_decided_in_this_method": true, "net_moment_μB_per_formula_unit": 0.0, "site_moments_μB": {"Zr": [0.09, -0.09]}, "list_of_orders": [{"order": "the ground state's order (spins opposed in all of the Zr–Zr pairs at 3.00 Å, none at 3.44 Å and all at 3.47 Å)", "energy_meV_per_magnetic_atom": -1.9}, {"order": "spins opposed in half of the Zr–Zr pairs at 3.00 Å, none at 3.44 Å and half at 3.47 Å", "energy_meV_per_magnetic_atom": -0.7}, {"order": "parallel spins", "energy_meV_per_magnetic_atom": 0}, {"order": "spins opposed in none of the Zr–Zr pairs at 3.00 Å, all at 3.44 Å and all at 3.47 Å", "energy_meV_per_magnetic_atom": 0.5}]}, "ground_state": {"method": "r²SCAN", "program": "dft", "energy_above_hull_meV_per_atom": 15}, "notes_on_the_results": {"notes": ["By their coarse meshes of k-points, the list's energies can be several meV off.", "Spins are opposed in all of the Zr–Zr pairs at 2.99 Å and in none at 3.24 Å. Each spin is spread over several atoms or lies between them. The spin density's absolute value adds up to 0.82 μB per formula unit, and the moments within atomic spheres, without their signs, to 0.38. The state that counts as parallel spins has a net moment of 0.39 μB per formula unit. DFT often gives a metal weak moments that the real one lacks, so this one's may not be real.", "This is the lowest state found from 15 collinear starts. The list's distances and energies, per Zr, are from rougher runs with fewer k-points, on the structure relaxed from parallel spins. With the two compared states relaxed and with the full k-points, this state lies 2.4 meV per Zr below parallel spins. The list leaves out the starts that lost their opposed spins, or that were compared only on other k-points.", "Its bands and formation energy have no values with spin–orbit coupling, since the run with it ended with other moments than the run without, which may or may not be the coupling's doing."]}}